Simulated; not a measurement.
{"series": "Local modes of N_i–O_i in silicon, by charge", "what_changes": "the charge", "about": "These values are gathered from the members' own records, and the series may have further members that aren't given here. A pair of members is compared in the methods that have both. The methods disagree on it if two put it in opposite orders, each by more than any stated margin, and it's otherwise too close to tell if one is within that margin. Signs are counted likewise. A percentage is null where the mean size is within the margin. Agreement between methods doesn't show that they're right.", "quantities": [{"quantity": "the harmonic wavenumber of the highest local vibrational mode of the defect's light atoms and their neighbours, in cm⁻¹", "methods_and_checks": ["Plane-wave PAW DFT in VASP, by finite displacements, in cells of 64 to 224 sites. Each method relaxes the defect itself, on one fixed lattice. A mode counts as local only outside the host's phonon bands, so a defect with none may still vibrate faster than one whose mode lies in a gap between them. Another method's value is for the mode that is highest in r²SCAN, though it may not be that method's own highest. It's r²SCAN's value times their ratio, which may be from a smaller cell or fewer k-points. A small v is a vacancy. For modes of heavier atoms, r²SCAN passed a check against 45 measured lines in semiconductors, with none in an oxide. It found no mode for one. Its harmonic values of the rest were 2.0% off on average and 9% at worst, and its changes between defects in one host were 8% off, with the right sign in 269 of the 270 that were over 3%. HSE06 was about 2% off, and PBEsol and RPBE 3 to 4% too low."], "members": [{"member": "-1", "note": "In r²SCAN it lies 97% above the host's phonon bands. The light atom with the largest share is O (76%), which is nearest to Si at 1.64 Å and Si at 1.65 Å.", "r²SCAN": 1022.0, "HSE06": 1037.0, "PBEsol": 983.0, "RPBE": 981.0}, {"member": "+1", "note": "In r²SCAN it lies 94% above the host's phonon bands. The light atom with the largest share is N (82%), which is nearest to Si at 1.72 Å and Si at 1.74 Å.", "r²SCAN": 1008.0, "HSE06": 1018.0, "PBEsol": 983.0, "RPBE": 978.0}], "agreement": {"margin": 10.0, "all methods": {"on_each_member's_sign": {"agree": 2, "disagree": 0}, "on_each_pair's_order": {"agree": 0, "disagree": 0, "too_close_to_tell": 1}}, "HSE06 against r²SCAN": {"on_each_member's_sign": {"agree": 2, "disagree": 0}, "on_each_pair's_order": {"agree": 1, "disagree": 0}, "mean_difference": 12.5, "mean_absolute_difference_as_percent_of_the_mean_size": 1.2, "mean_absolute_difference_in_changes_between_members_as_percent_of_their_mean_size": 35.7}, "PBEsol against r²SCAN": {"on_each_member's_sign": {"agree": 2, "disagree": 0}, "on_each_pair's_order": {"agree": 0, "disagree": 0, "too_close_to_tell": 1}, "mean_difference": -32.0, "mean_absolute_difference_as_percent_of_the_mean_size": 3.2, "mean_absolute_difference_in_changes_between_members_as_percent_of_their_mean_size": 100.0}, "RPBE against r²SCAN": {"on_each_member's_sign": {"agree": 2, "disagree": 0}, "on_each_pair's_order": {"agree": 0, "disagree": 0, "too_close_to_tell": 1}, "mean_difference": -35.5, "mean_absolute_difference_as_percent_of_the_mean_size": 3.5, "mean_absolute_difference_in_changes_between_members_as_percent_of_their_mean_size": 78.6}}}]}